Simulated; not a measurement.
{"property": "binding of a point defect to a dislocation", "host": "Nb", "host_structure": "bcc", "dislocation": "1/2⟨111⟩ edge dislocation", "burgers_vector": "1/2⟨111⟩, 2.83 Å long", "line": "⟨112⟩", "glide_plane": "{110}", "defect": "Zn in place of Nb", "series": ["Substitutes for Nb, and its vacancy, at the 1/2⟨111⟩ edge dislocation in Nb, by defect", "Zn in place of Nb at the dislocations of Nb, by dislocation", "Substitutional Zn at the 1/2⟨111⟩ edge dislocation in bcc elements, by host"], "definition": "The defect's energy in the perfect crystal less that at its best place found at the core, each over the same cell without it, so that a positive value means attraction. The defect is defined by the atoms added and removed, and may take any shape.", "cell": "A periodic cell of 414 atoms, 8.0 Å long along the line, has two straight dislocations of opposite sign. Each lies 20 Å from the nearest other, and the cell was strained to cancel its mean normal stresses across the line, which leaves shear stresses of up to 0.2 GPa. One dislocation takes the defect.", "method": "Plane-wave PAW DFT in our DFT code, at 0 K, with no vibrations or spin–orbit coupling. Every run has a cutoff of 330 eV (the middle of its fade, and below the program's default for many elements) and Gaussian smearing of 0.25 eV. PBEsol relaxed the structures, at its own lattice. The values in r²SCAN and RPBE are single points on those, scaled to each one's own volume. Each supercell's energy follows our DFT code's search for lower electronic states, magnetic ones included. The reference is a perfect supercell of 216 atoms with the same length along the line. Forces are under 0.02 eV/Å, with the atoms over 11 Å across the line from the defect held, on a 1×1×2 k-mesh that is shifted by a quarter step. Half-shifted meshes of 2×2×8 and 3×3×8 in the two cells, run from the same moments with no new search, change PBEsol's binding by +0.06 eV, which is added to each method's value. They also decide between places within 0.08 eV.", "search": "At the core the learned potential PET-MAD made 47 relaxations, from unlike sites and from random leaps. DFT relaxed 6 structures: the lowest of those and some sites picked for their strain or bonding. The perfect crystal was searched likewise, with 1 in DFT.", "known_errors": "This kind of calculation narrowly missed its check against measurements. r²SCAN gave 9 of 13 bindings within a factor of 1.5 (median error 18%), while H in Al, N in Fe, O in Ta and Ag in Al were 36 to 70% too weak. Differences between like cases had 13 of 16 signs right, but a median error of 53%, where 50% was allowed. That covers only the hosts Al, Fe, Ni, Cu, Ag, Ta and W. In a test with embedded-atom potentials, this cell bound a vacancy 8% more strongly in W and 2% more strongly in Fe than a cell over twice as wide. In 5 DFT repeats, a line at least half as long again changed the binding by 0.015 eV (3%) on average. In 11 random cases, a search twice as wide and from another seed changed none by over 0.03 eV (3%). On nine bindings in Al, Cu, Mo and W, eight of them in smaller cells, r²SCAN in VASP differed by 0.012 eV (2%) on average, and by at most 0.035 eV (9%). On 27 in Al, Nb and Ta it differed by 0.029 eV (4%) on average, and most for Fe, whose moments differed too: by 0.12 eV (14%) in Ta, and by 0.23 eV in Nb, where our DFT code found no binding. In 58 tests of r²SCAN, PBEsol and RPBE on small cells, these settings gave forces within 0.5% of those at 600 eV with the default cores.", "binding_energy_eV": {"PBEsol": 0.44, "r²SCAN": 0.44, "RPBE": 0.39}, "agreement": "All find attraction. They span 0.05 eV, or 12% of their mean size.", "by_place": {"about": "PBEsol's binding at each unlike place that it relaxed, on the relaxations' mesh, plus the finer meshes' change of the best place's binding. So the other rows can be 0.1 eV off.", "columns": ["x from the core's middle (Å)", "y", "the clean site's volume (% over the crystal's)", "nearest atoms", "binding (eV)"], "rows": [[-0.1, -0.8, -3.1, "12 Nb at 2.58–3.14 Å", 0.44], [0.8, -0.8, -3.5, "12 Nb at 2.58–3.17 Å", 0.41], [-1.0, -0.8, -3.5, "12 Nb at 2.58–3.19 Å", 0.41], [-1.9, -0.7, -3.3, "11 Nb at 2.58–3.07 Å", 0.34], [13.4, 0.0, 0.1, "14 Nb at 2.83–3.27 Å", -0.03, "between the dislocations"], [0.4, 1.9, 12.2, "13 Nb at 2.75–3.42 Å", -0.11]]}, "structures_in_PBEsol": {"about": "Of the main states. Atoms are given in Å from the guest, with z along the line, and at the core y normal to {110}. The crystal's nearest neighbours are 2.83 Å apart. A Löwdin charge depends on its basis, and suits only a comparison of the two places.", "clean_core": {"atoms_unlike_the_crystal's_by_common_neighbour_analysis_in_8.02_ang_of_line": {"other": 13}}, "at_the_core": {"ang_from_the_core's_middle": 0.8, "side": "the extra half-plane's (compressed)", "clean_site's_Voronoi_volume_percent_over_the_crystal's": -3.1, "nearest_atoms": "12 Nb at 2.58–3.14 Å", "ang_off_its_site": 0.14, "host_atoms_that_moved_over_0.3_bonds": 0, "Lowdin_charge_e": 1.08, "moment_added_to_the_cell_muB": 0.0, "atoms": ["Zn 0.00 0.00 0.00", "Nb -2.56 0.31 -0.11", "Nb 2.56 0.29 0.13", "Nb 0.89 -2.24 -1.33", "Nb -0.90 -2.23 1.35", "Nb -0.85 0.12 -2.76", "Nb 0.85 0.12 2.76", "Nb 0.52 2.51 1.35", "Nb -0.55 2.52 -1.34", "Nb 1.67 0.19 -2.46", "Nb -1.66 0.21 2.48", "Nb -1.81 -2.18 -1.32", "Nb 1.81 -2.19 1.33", "Nb 2.74 2.70 -1.27", "Nb -2.76 2.72 1.29"]}, "in_the_perfect_crystal": {"nearest_atoms": "14 Nb at 2.83–3.24 Å", "ang_off_its_site": 0.0, "host_atoms_that_moved_over_0.3_bonds": 0, "Lowdin_charge_e": 1.07, "moment_added_to_the_cell_muB": 0.0, "atoms": ["Zn 0.00 0.00 0.00", "Nb -0.95 2.32 1.33", "Nb 0.95 -2.32 -1.33", "Nb 2.84 0.00 0.01", "Nb -2.84 0.00 -0.01", "Nb 0.95 2.32 -1.34", "Nb -0.95 -2.32 1.34", "Nb -0.94 0.00 -2.70", "Nb 0.94 0.00 2.70", "Nb -1.87 0.00 2.62", "Nb 1.87 0.00 -2.62", "Nb -1.87 2.29 -1.33", "Nb -1.87 -2.29 -1.33", "Nb 1.87 -2.29 1.33", "Nb 1.87 2.29 1.33"]}}, "run_times": ["PBEsol relaxation of the host alone in the dipole's cell, with a search for lower electronic states, in our DFT code (414 atoms): 116 s on one H200.", "a search of a defect's sites and shapes, with the learned potential PET-MAD, 2 runs (216 to 414 atoms): 92 to 96 s each on 16 vCPUs (AMD EPYC, Intel Xeon).", "PBEsol relaxation of the defect in the dipole's cell, with a search for lower electronic states, in our DFT code, 3 runs (414 atoms): 81 to 90 s each on one H200.", "PBEsol relaxation of the defect in the dipole's cell, with a search for lower electronic states, in our DFT code, 3 runs (414 atoms): 80 to 86 s each on one H100.", "PBEsol single point of the host alone in the dipole's cell, on a finer mesh, in our DFT code (414 atoms): 38 s on one H200.", "PBEsol single point of the defect in the dipole's cell, on a finer mesh, in our DFT code (414 atoms): 36 s on one H200.", "PBEsol single point of the defect in the dipole's cell, on a finer mesh, in our DFT code, 2 runs (414 atoms): 34 s each on one H100.", "r²SCAN single point of the defect in the dipole's cell, with a search for lower electronic states, in our DFT code (414 atoms): 127 s on one H200.", "r²SCAN single point of the host alone in the dipole's cell, with a search for lower electronic states, in our DFT code (414 atoms): 129 s on one H200.", "RPBE single point of the defect in the dipole's cell, with a search for lower electronic states, in our DFT code (414 atoms): 79 s on one H200.", "RPBE single point of the host alone in the dipole's cell, with a search for lower electronic states, in our DFT code (414 atoms): 71 s on one H200.", "PBEsol relaxation of the host alone in the perfect supercell, with a search for lower electronic states, in our DFT code (216 atoms): 700 s on 16 vCPUs (AMD EPYC).", "PBEsol relaxation of the defect in the perfect supercell, with a search for lower electronic states, in our DFT code (216 atoms): 719 s on 16 vCPUs (AMD EPYC).", "PBEsol single point of the host alone in the perfect supercell, on a finer mesh, in our DFT code (216 atoms): 21 s on one H100.", "PBEsol single point of the defect in the perfect supercell, on a finer mesh, in our DFT code (216 atoms): 22 s on one H100.", "r²SCAN single point of the defect in the perfect supercell, with a search for lower electronic states, in our DFT code (216 atoms): 1,558 s on 16 vCPUs (AMD EPYC).", "r²SCAN single point of the host alone in the perfect supercell, with a search for lower electronic states, in our DFT code (216 atoms): 1,502 s on 16 vCPUs (AMD EPYC).", "RPBE single point of the defect in the perfect supercell, with a search for lower electronic states, in our DFT code (216 atoms): 783 s on 16 vCPUs (AMD EPYC).", "RPBE single point of the host alone in the perfect supercell, with a search for lower electronic states, in our DFT code (216 atoms): 779 s on 16 vCPUs (AMD EPYC)."]}